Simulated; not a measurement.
{"series": "Adsorption of the compounds SiX4 on Ir(111), with a quarter layer of O in fcc hollows (2×2)", "what_changes": "the ligands", "about": "These values are gathered from the members' own records, and the series may have further members that aren't given here. A pair of members is compared in the methods that have both. The methods disagree on it if two put it in opposite orders, each by more than any stated margin, and it's otherwise too close to tell if one is within that margin. Signs are counted likewise. A percentage is null where the mean size is within the margin. Agreement between methods doesn't show that they're right.", "quantities": [{"quantity": "adsorption energy, in eV", "methods_and_checks": ["Plane-wave PAW DFT, with one adsorbate in a periodic slab's cell. A learned potential proposed the poses, r²SCAN+rVV10 relaxed the best, and the other functionals took its lowest structure, which they relaxed again on metals and left as it was elsewhere, so another form may be lower in them. Each value is for the lowest structure found in which the adsorbate stays whole, counted from the clean slab and the free adsorbate, and is negative for binding. A member that reacted in every start, or in effect in its lowest structure, is missing. Reactions weren't searched for and no barrier was calculated, so a member with no remark on a lower product may be only metastable too. Members can also differ in their cell, as each one's coverage shows, and unlike surfaces in their slab's thickness and in how fully they're ended."], "members": [{"member": "SiH4", "note": "1.0 per nm²; no bond to the surface; the search also met a lower product of a reaction, at -2.61 eV in r²SCAN+rVV10; its class is unchecked against measurements; its own record has a doubt", "r²SCAN+rVV10": -0.31, "vdW-DF2": -0.42}, {"member": "SiF4", "note": "1.0 per nm²; no bond to the surface; its class is unchecked against measurements", "r²SCAN+rVV10": -0.38, "rev-vdW-DF2": -0.25, "vdW-DF2": -0.29}, {"member": "SiCl4", "note": "1.0 per nm²; Cl bonded to the surface's Ir at 2.70 Å; the search also met a lower product of a reaction, at -2.17 eV in r²SCAN+rVV10; its class is unchecked against measurements", "r²SCAN+rVV10": -0.68, "rev-vdW-DF2": -0.51, "vdW-DF2": -0.46}, {"member": "SiBr4", "note": "1.0 per nm²; Br bonded to the surface's Ir at 2.51 Å; the search also met a lower product of a reaction, at -3.26 eV in r²SCAN+rVV10; its class is unchecked against measurements; its own record has a doubt", "r²SCAN+rVV10": -1.78}, {"member": "SiMe4", "note": "1.0 per nm²; H bonded to the surface's Ir at 1.95 Å; its class is unchecked against measurements", "r²SCAN+rVV10": -0.76, "rev-vdW-DF2": -0.57, "vdW-DF2": -0.46}, {"member": "Si(OEt)4", "note": "1.0 per nm²; H partly bonded to the surface's Ir at 2.06 Å; the search also met a lower product of a reaction, at -1.68 eV in r²SCAN+rVV10; its class is unchecked against measurements", "r²SCAN+rVV10": -1.52, "rev-vdW-DF2": -1.2, "vdW-DF2": -0.99}], "agreement": {"margin": 0.05, "all methods": {"on_each_member's_sign": {"agree": 5, "disagree": 0}, "on_each_pair's_order": {"agree": 6, "disagree": 1, "too_close_to_tell": 3}}, "vdW-DF2 against r²SCAN+rVV10": {"on_each_member's_sign": {"agree": 5, "disagree": 0}, "on_each_pair's_order": {"agree": 6, "disagree": 1, "too_close_to_tell": 3}, "mean_difference": 0.206, "mean_absolute_difference_as_percent_of_the_mean_size": 34.2, "mean_absolute_difference_in_changes_between_members_as_percent_of_their_mean_size": 53.2}, "rev-vdW-DF2 against r²SCAN+rVV10": {"on_each_member's_sign": {"agree": 4, "disagree": 0}, "on_each_pair's_order": {"agree": 6, "disagree": 0}, "mean_difference": 0.203, "mean_absolute_difference_as_percent_of_the_mean_size": 24.3, "mean_absolute_difference_in_changes_between_members_as_percent_of_their_mean_size": 16.9}}}]}